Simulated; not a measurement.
{"material": "Pnna GeAsSe(001) on I4/mmm CsAuCl₃(001)", "family": "junctions of semiconductors and insulators", "design": {"substrate": "CsAuCl3", "film": "GeAsSe", "fit": 1}, "method": "One abrupt interface between two stoichiometric slabs in vacuum, at 0 K, with the film strained to the substrate. Indices are on the axes of each space group's standard setting. Each crystal was relaxed beforehand in r²SCAN+rVV10 in VASP. The learned potential PET-MAD ranked its faces and endings, and with D3 chose the arrangement, and but for magnetic metals and some other magnets set the film's thinning and inner displacements and each slab's far face, which DFT holds as they are. r²SCAN+rVV10 in our DFT code (PAW, 480 eV, dipole correction) relaxed up to 6 Å on each side of the interface, and the same atoms of each slab alone, for up to three pairs of endings. The values are those of the pair with the highest work of separation less the cost of its two cuts, which is the potential's less what the bare slabs gain in DFT. Band edges are those of the unstrained bulk crystals in HSE06, plus any spin–orbit shift from r²SCAN in VASP, lined up by the atoms' potentials in each slab's middle, and followed to the interface along any field there.", "check_against_measurements": {"summary": "The valence offsets were compared with published measurements on 103 pairs, whatever face was measured, and the conduction offsets on 40, many of them derived from measured gaps. They were 0.91 and 0.93 eV off (root mean square). Half of the valence offsets were within 0.38 eV, but 19 missed by over 1 eV, and the worst by 3.9 eV. Sorted afterwards, those with a face that is said to be made neutral by a partly filled plane, or with a warning of a field, did no better than predicting no change, and those with a gap of over 6 eV were about 1.2 eV off. The work and the dipole are unchecked. About a fifth of the library was added after this comparison: most of its magnets, ordered alloys and semimetals, every crystal of over 24 atoms, and those with Pr, Nd or a noble gas.", "properties": {"valence offset": {"bar": "missed, with a mean error in a change of 0.92 eV, against a bar of 0.35 and 1.76 for predicting no change", "least_change_taken_as_resolved": "0.95 eV"}, "conduction offset": {"bar": "missed, with a mean error in a change of 0.70 eV, against a bar of 0.35 and 1.42 for predicting no change", "least_change_taken_as_resolved": "0.95 eV"}}}, "known_limit": "Our DFT code often warns that a k-mesh, which is shifted off Γ, lacks the crystal's symmetry. For 107 bulk crystals with that warning, the HSE06 gaps were within 0.1 eV of VASP's. Its effect on the slabs is untested.", "warnings": ["Nothing tests how far the two crystals would react in time, or whether this interface could be grown. Other faces, endings or oxygen contents can give very different values."], "caution": "Some of these results are doubtful; see the notes after them.", "substrate": {"formula": "CsAuCl3", "space_group": "I4/mmm", "lattice_lengths_A": [7.327, 7.327, 10.779], "face": "(001)", "cells_in_the_ending": 1, "outer_planes_before_relaxing": "Cs, Cl at 0.4 Å, Au₂Cl₄ at 2.7 Å (the cut goes through a plane of Cs₂, and leaves it partly filled, with Cs)", "on_the_relaxed_bare_face": "each element's outermost atom lies at a depth of 0.0 Å for Cl, 0.2 Å for Cs and 2.3 Å for Au", "hse06_gap_eV": 0.84, "r2scan_rvv10_gap_without_spin_orbit_coupling_eV": 0.47, "spin_orbit_coupling_included": true, "bare_ionisation_energy_eV": 5.03, "bare_electron_affinity_eV": 4.19}, "film": {"formula": "GeAsSe", "space_group": "Pnna", "lattice_lengths_A": [5.091, 10.189, 11.843], "face": "(001)", "cells_in_the_ending": 1, "outer_planes_before_relaxing": "As₂Se₂, Ge₃ at 1.6 Å, Ge at 1.8 Å", "on_the_relaxed_bare_face": "each element's outermost atom lies at a depth of 0.0 Å for Se, 0.3 Å for As and 1.5 Å for Ge", "note": "The lattice lengths are the unstrained crystal's, and the bare levels the strained film's.", "hse06_gap_eV": 2.28, "r2scan_rvv10_gap_without_spin_orbit_coupling_eV": 1.83, "spin_orbit_coupling_included": true, "bare_ionisation_energy_eV": 6.08, "bare_electron_affinity_eV": 3.81}, "fit": "2 cells of GeAsSe(001) on 2 of CsAuCl₃(001), with [010] along [110], in 107.4 Å² and 196 atoms; the film is strained by +1.8% and +1.7% in the plane and −1.5% along its normal", "values": {"valence_offset_eV": -0.75, "conduction_offset_eV": 0.68, "work_of_separation_J_per_m2": 0.17, "shortest_distance_across_A": 3.45, "interface_dipole_eV": 0.3, "alignment": "straddling (type I), with the lower conduction edge in CsAuCl₃ and the higher valence edge in CsAuCl₃"}, "standard_errors": {}, "definitions": {"valence_offset_eV": "The film's valence edge less the substrate's.", "conduction_offset_eV": "The film's conduction edge less the substrate's.", "work_of_separation_J_per_m2": "The energy to part the interface into two relaxed slabs, with the film still strained.", "shortest_distance_across_A": "The shortest distance between an atom of the substrate and one of the film.", "interface_dipole_eV": "How far joining raises the film's levels against the substrate's, from where a common vacuum level puts them."}, "search": ["the learned potential PET-MAD, with D3's dispersion, relaxed 32 placings, and has a work of separation of 0.16 J/m² for this one", "CsAuCl₃ ends, before relaxing and in one cell of its face, in Cs, Cl at 0.4 Å, Au₂Cl₄ at 2.7 Å (the cut goes through a plane of Cs₂, and leaves it partly filled, with Cs)", "GeAsSe ends, before relaxing and in one cell of its face, in As₂Se₂, Ge₃ at 1.6 Å, Ge at 1.8 Å"], "other_endings": [], "bonding": "shortest distance across 3.45 Å (Se–Cl, the film's atom first); contacts within 1.17 times their covalent radii and 0.7 Å of both atoms' shortest: Se–Cs 3.7 per nm² at 3.69–3.96 Å, As–Cs 1.9 per nm² at 3.83 Å", "structure": {"cell_A": [[7.327, 7.327, 0.0], [-7.327, 7.327, 0.0], [0.0, 0.0, 64.0]], "symbols": "Cs Cl Au Au Cl Cl Cl Cl Cl Cs Cs Cl Au Au Cl Cl Cl Cl Cl Cs Cs Cl Au Au Cl Cl Cl Cl Cl Cs Cs Cl Au Au Cl Cl Cl Cl Cl Cs Cs Cl Au Au Cl Cl Cl Cl Cl Cs Cs Cl Au Au Cl Cl Cl Cl Cl Cs Cs Cl Au Au Cl Cl Cl Cl Cl Cs Cs Cl Au Au Cl Cl Cl Cl Cl Cs Cs Cl Au Au Cl Cl Cl Cl Cl Cs Cs Cl Au Au Cl Cl Cl Cl Cl Cs Se Se As As Ge Ge Ge Ge As As Se Se Se Se As As Ge Ge Ge Ge As As Se Se Se Se As As Ge Ge Ge Ge As As Se Se Se Se As As Ge Ge Ge Ge As As Se Se Se Se As As Ge Ge Ge Ge As As Se Se Se Se As As Ge Ge Ge Ge As As Se Se Se Se As As Ge Ge Ge Ge As As Se Se Se Se As As Ge Ge Ge Ge As As Se Se", "substrate_atoms": 100, "positions_from_the_learned_potential_A": [[-3.65, 7.32, 7.31], [-7.32, 7.33, 7.09], [-7.32, 7.33, 9.41], [-3.66, 10.99, 9.54], [-2.0, 12.65, 9.56], [-5.32, 9.33, 9.55], [2.0, 5.32, 9.55], [-2.0, 9.33, 9.55], [-7.32, 7.32, 11.73], [0.0, 3.66, 12.2], [-3.66, 7.32, 12.26], [3.66, 3.66, 12.6], [3.66, 3.66, 14.92], [0.0, 0.0, 14.92], [1.66, 1.66, 14.92], [5.66, 5.66, 14.92], [-1.66, 8.99, 14.92], [1.66, 5.66, 14.92], [3.66, 3.66, 17.23], [-3.66, 7.33, 17.61], [0.0, 3.66, 17.61], [7.33, 7.33, 17.99], [0.0, 0.0, 20.31], [3.66, 3.66, 20.31], [5.33, 5.33, 20.31], [2.0, 2.0, 20.31], [2.0, 5.33, 20.31], [-2.0, 9.33, 20.31], [0.0, 0.0, 22.62], [0.0, 3.66, 23.0], [-3.66, 7.33, 23.0], [3.66, 3.66, 23.38], [3.66, 3.66, 25.69], [0.0, 0.0, 25.69], [1.66, 1.66, 25.69], [5.66, 5.66, 25.69], [-1.66, 8.99, 25.69], [1.66, 5.66, 25.69], [3.66, 3.66, 28.01], [-3.67, 7.33, 28.35], [-0.01, 3.68, 28.42], [-0.0, 0.01, 28.85], [-0.01, 0.06, 31.17], [3.66, 3.7, 31.09], [-1.98, 12.66, 31.06], [1.97, 2.08, 31.02], [2.01, 5.36, 31.06], [-2.01, 9.36, 31.05], [-0.03, 0.13, 33.48], [-3.76, 7.37, 33.16], [3.67, 7.32, 7.31], [0.0, 7.33, 7.09], [0.01, 7.33, 9.41], [-3.66, 3.66, 9.54], [-2.0, 5.32, 9.56], [2.01, 9.33, 9.55], [2.0, 12.64, 9.55], [-2.0, 2.0, 9.55], [0.01, 7.32, 11.73], [0.0, 10.98, 12.2], [3.67, 7.32, 12.26], [3.66, 10.99, 12.6], [-3.66, 3.66, 14.92], [0.0, 7.33, 14.92], [1.66, 8.99, 14.92], [-1.66, 5.66, 14.92], [5.66, 8.99, 14.92], [1.66, 12.99, 14.92], [-3.66, 3.66, 17.23], [3.66, 7.33, 17.61], [0.0, 10.99, 17.61], [-0.0, 7.33, 17.99], [0.0, 7.33, 20.31], [-3.66, 3.66, 20.31], [-2.0, 5.33, 20.31], [2.0, 9.33, 20.31], [-5.33, 5.33, 20.31], [5.33, 9.33, 20.31], [0.0, 7.33, 22.62], [0.0, 10.99, 23.0], [3.66, 7.33, 23.0], [3.66, 10.99, 23.38], [-3.66, 3.66, 25.69], [0.0, 7.33, 25.69], [1.66, 8.99, 25.69], [-1.66, 5.66, 25.69], [-1.66, 1.66, 25.69], [-5.66, 5.66, 25.69], [-3.66, 3.66, 28.01], [3.66, 7.33, 28.36], [0.0, 10.98, 28.43], [-0.02, 7.33, 28.87], [-0.04, 7.31, 31.19], [3.61, 10.98, 31.11], [-2.06, 5.31, 31.05], [1.97, 9.31, 31.11], [1.94, 12.62, 31.06], [5.29, 9.34, 31.05], [-0.09, 7.26, 33.51], [3.73, 7.29, 33.32], [-0.19, 0.52, 56.9], [3.55, 6.89, 56.91], [-0.15, 6.76, 56.62], [-0.15, 4.3, 56.62], [5.34, 7.37, 55.43], [1.86, 7.18, 55.25], [-2.16, 3.89, 55.24], [1.68, 3.7, 55.03], [2.27, 9.19, 53.86], [4.75, 9.21, 53.86], [1.16, 1.91, 53.58], [2.2, 5.49, 53.58], [0.32, 7.32, 51.03], [-0.63, 3.74, 51.03], [6.58, 7.37, 50.79], [4.1, 7.36, 50.79], [-0.15, 5.53, 49.55], [-0.32, 2.04, 49.39], [3.68, 5.35, 49.39], [3.51, 9.19, 49.21], [1.67, 2.46, 47.97], [1.69, 4.93, 47.97], [1.72, 8.69, 47.74], [-2.03, 2.39, 47.75], [-0.2, 0.56, 45.19], [3.55, 6.85, 45.19], [-0.15, 6.78, 44.96], [-0.17, 4.3, 44.96], [5.34, 7.37, 43.72], [1.84, 7.19, 43.55], [-2.16, 3.88, 43.55], [1.67, 3.7, 43.38], [2.26, 9.19, 42.14], [4.74, 9.21, 42.14], [1.19, 1.92, 41.9], [2.15, 5.49, 41.9], [0.4, 7.31, 39.32], [-0.6, 3.73, 39.29], [6.59, 7.39, 39.02], [4.12, 7.36, 39.03], [-0.11, 5.53, 37.84], [-0.32, 2.05, 37.61], [3.7, 5.34, 37.66], [3.51, 9.25, 37.52], [1.72, 2.47, 36.27], [1.71, 4.92, 36.25], [1.73, 8.81, 36.04], [-2.06, 2.42, 36.0], [-3.86, 4.18, 56.9], [-0.11, 10.55, 56.91], [-3.82, 10.42, 56.62], [-3.81, 7.96, 56.62], [1.68, 11.03, 55.43], [-1.8, 10.84, 55.25], [-5.83, 7.55, 55.24], [-1.98, 7.36, 55.03], [-1.39, 12.85, 53.86], [1.08, 12.87, 53.86], [-2.5, 5.57, 53.58], [-1.47, 9.16, 53.58], [-3.34, 10.98, 51.03], [-4.29, 7.41, 51.03], [2.91, 11.03, 50.79], [0.44, 11.02, 50.79], [-3.81, 9.19, 49.55], [-3.98, 5.7, 49.39], [0.01, 9.02, 49.39], [-0.16, 12.86, 49.21], [-1.99, 6.12, 47.97], [-1.97, 8.6, 47.97], [-1.94, 12.35, 47.74], [-5.69, 6.05, 47.75], [-3.87, 4.22, 45.19], [-0.11, 10.52, 45.19], [-3.81, 10.44, 44.96], [-3.83, 7.97, 44.96], [1.67, 11.03, 43.72], [-1.82, 10.85, 43.55], [-5.82, 7.54, 43.55], [-1.99, 7.37, 43.38], [-1.4, 12.86, 42.14], [1.07, 12.87, 42.14], [-2.47, 5.58, 41.9], [-1.51, 9.16, 41.9], [-3.33, 11.01, 39.35], [-4.35, 7.43, 39.39], [2.92, 11.04, 39.15], [0.43, 11.03, 39.1], [-3.82, 9.2, 37.91], [-3.97, 5.72, 37.78], [0.04, 9.02, 37.7], [-0.13, 12.85, 37.49], [-2.0, 6.13, 36.34], [-1.98, 8.6, 36.35], [-1.91, 12.31, 36.01], [-5.62, 5.96, 36.07]], "relaxed_positions_A": [[-3.65, 7.32, 7.31], [-7.32, 7.33, 7.09], [-7.32, 7.33, 9.41], [-3.66, 10.99, 9.54], [-2.0, 12.65, 9.56], [-5.32, 9.33, 9.55], [2.0, 5.32, 9.55], [-2.0, 9.33, 9.55], [-7.32, 7.32, 11.73], [0.0, 3.66, 12.2], [-3.66, 7.32, 12.26], [3.66, 3.66, 12.6], [3.66, 3.66, 14.92], [0.0, 0.0, 14.92], [1.66, 1.66, 14.92], [5.66, 5.66, 14.92], [-1.66, 8.99, 14.92], [1.66, 5.66, 14.92], [3.66, 3.66, 17.23], [-3.66, 7.33, 17.61], [0.0, 3.66, 17.61], [7.33, 7.33, 17.99], [0.0, 0.0, 20.31], [3.66, 3.66, 20.31], [5.33, 5.33, 20.31], [2.0, 2.0, 20.31], [2.0, 5.33, 20.31], [-2.0, 9.33, 20.31], [0.0, 0.0, 22.62], [0.0, 3.66, 23.0], [-3.66, 7.33, 23.0], [3.66, 3.66, 23.38], [3.66, 3.66, 25.69], [0.0, 0.0, 25.69], [1.66, 1.66, 25.69], [5.66, 5.66, 25.69], [-1.66, 8.99, 25.69], [1.66, 5.66, 25.69], [3.66, 3.66, 28.01], [-3.68, 7.33, 28.35], [-0.01, 3.68, 28.42], [-0.01, 0.01, 28.84], [-0.02, 0.04, 31.16], [3.66, 3.69, 31.06], [-1.98, 12.65, 31.07], [1.97, 2.07, 31.01], [2.0, 5.36, 31.06], [-2.01, 9.36, 31.05], [-0.03, 0.11, 33.47], [-3.75, 7.37, 33.17], [3.67, 7.32, 7.31], [0.0, 7.33, 7.09], [0.01, 7.33, 9.41], [-3.66, 3.66, 9.54], [-2.0, 5.32, 9.56], [2.01, 9.33, 9.55], [2.0, 12.64, 9.55], [-2.0, 2.0, 9.55], [0.01, 7.32, 11.73], [0.0, 10.98, 12.2], [3.67, 7.32, 12.26], [3.66, 10.99, 12.6], [-3.66, 3.66, 14.92], [0.0, 7.33, 14.92], [1.66, 8.99, 14.92], [-1.66, 5.66, 14.92], [5.66, 8.99, 14.92], [1.66, 12.99, 14.92], [-3.66, 3.66, 17.23], [3.66, 7.33, 17.61], [0.0, 10.99, 17.61], [0.0, 7.33, 17.99], [0.0, 7.33, 20.31], [-3.66, 3.66, 20.31], [-2.0, 5.33, 20.31], [2.0, 9.33, 20.31], [-5.33, 5.33, 20.31], [5.33, 9.33, 20.31], [0.0, 7.33, 22.62], [0.0, 10.99, 23.0], [3.66, 7.33, 23.0], [3.66, 10.99, 23.38], [-3.66, 3.66, 25.69], [0.0, 7.33, 25.69], [1.66, 8.99, 25.69], [-1.66, 5.66, 25.69], [-1.66, 1.66, 25.69], [-5.66, 5.66, 25.69], [-3.66, 3.66, 28.01], [3.66, 7.33, 28.36], [-0.0, 10.98, 28.42], [-0.02, 7.34, 28.86], [-0.04, 7.31, 31.18], [3.61, 10.98, 31.08], [-2.05, 5.32, 31.04], [1.97, 9.31, 31.11], [1.93, 12.62, 31.06], [5.29, 9.35, 31.06], [-0.07, 7.25, 33.51], [3.72, 7.29, 33.32], [-0.18, 0.51, 56.9], [3.57, 6.89, 56.9], [-0.14, 6.76, 56.61], [-0.13, 4.3, 56.61], [5.35, 7.37, 55.43], [1.88, 7.18, 55.24], [-2.15, 3.89, 55.24], [1.69, 3.7, 55.03], [2.29, 9.19, 53.86], [4.76, 9.21, 53.85], [1.17, 1.91, 53.57], [2.21, 5.49, 53.58], [0.34, 7.32, 51.03], [-0.62, 3.74, 51.02], [6.59, 7.37, 50.79], [4.11, 7.36, 50.78], [-0.14, 5.53, 49.54], [-0.31, 2.04, 49.38], [3.69, 5.35, 49.38], [3.52, 9.19, 49.21], [1.68, 2.46, 47.96], [1.7, 4.93, 47.96], [1.74, 8.69, 47.74], [-2.02, 2.38, 47.74], [-0.19, 0.56, 45.18], [3.57, 6.85, 45.19], [-0.13, 6.77, 44.95], [-0.15, 4.3, 44.95], [5.35, 7.37, 43.72], [1.86, 7.19, 43.54], [-2.15, 3.88, 43.54], [1.69, 3.7, 43.37], [2.27, 9.19, 42.14], [4.75, 9.21, 42.14], [1.2, 1.91, 41.89], [2.16, 5.49, 41.89], [0.41, 7.31, 39.32], [-0.6, 3.72, 39.29], [6.6, 7.39, 39.02], [4.13, 7.36, 39.04], [-0.1, 5.53, 37.85], [-0.31, 2.05, 37.61], [3.7, 5.35, 37.66], [3.52, 9.25, 37.51], [1.72, 2.46, 36.26], [1.71, 4.93, 36.25], [1.73, 8.79, 36.03], [-2.05, 2.42, 36.0], [-3.84, 4.18, 56.9], [-0.09, 10.55, 56.9], [-3.8, 10.42, 56.61], [-3.8, 7.96, 56.61], [1.69, 11.03, 55.43], [-1.79, 10.84, 55.24], [-5.81, 7.55, 55.24], [-1.97, 7.36, 55.03], [-1.38, 12.85, 53.86], [1.1, 12.87, 53.85], [-2.49, 5.57, 53.57], [-1.45, 9.16, 53.58], [-3.33, 10.98, 51.03], [-4.28, 7.41, 51.02], [2.93, 11.03, 50.79], [0.45, 11.02, 50.78], [-3.8, 9.19, 49.54], [-3.97, 5.7, 49.38], [0.03, 9.02, 49.38], [-0.14, 12.86, 49.21], [-1.98, 6.12, 47.96], [-1.96, 8.6, 47.96], [-1.93, 12.35, 47.74], [-5.68, 6.05, 47.74], [-3.85, 4.22, 45.18], [-0.1, 10.52, 45.19], [-3.8, 10.44, 44.95], [-3.81, 7.97, 44.95], [1.69, 11.03, 43.72], [-1.81, 10.85, 43.54], [-5.81, 7.54, 43.54], [-1.98, 7.37, 43.37], [-1.39, 12.86, 42.14], [1.09, 12.87, 42.14], [-2.46, 5.58, 41.89], [-1.5, 9.16, 41.89], [-3.32, 11.02, 39.35], [-4.35, 7.43, 39.39], [2.92, 11.03, 39.15], [0.44, 11.03, 39.1], [-3.82, 9.2, 37.91], [-3.97, 5.71, 37.77], [0.04, 9.03, 37.7], [-0.13, 12.85, 37.48], [-1.99, 6.13, 36.34], [-1.98, 8.6, 36.34], [-1.92, 12.32, 36.02], [-5.62, 5.98, 36.07]], "largest_force_eV_per_A": 0.013}, "notes_on_the_results": {"warnings": ["CsAuCl₃'s bare levels, and so the dipole, are those of its partly filled plane, and may be far from a real surface's. So may the line-up, where the crystals hardly bond."]}, "run_times": ["structure search with the learned potential PET-MAD and D3 (196 atoms): 265 s on 16 vCPUs (AMD EPYC).", "r²SCAN+rVV10 potentials and edges of a bulk crystal in our DFT code, 2 runs (10 to 24 atoms): 8 to 32 s each on 16 vCPUs (AMD EPYC, Intel Xeon).", "HSE06 band edges of a bulk crystal in our DFT code (10 atoms): 12 s on 16 vCPUs (AMD EPYC).", "HSE06 band edges of a bulk crystal in our DFT code (24 atoms): 33 s on 60 vCPUs (Intel Xeon).", "r²SCAN+rVV10 relaxation of a slab in our DFT code, 3 runs (96 to 196 atoms): 104 to 657 s each on 16 vCPUs (Intel Xeon).", "r²SCAN+rVV10 single point of a slab in our DFT code, 3 runs (96 to 196 atoms): 78 to 387 s each on 16 vCPUs (Intel Xeon)."]}